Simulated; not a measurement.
{"capacitor": "A film of polar (Pca2₁) Hf₀.₅Zr₀.₅O₂ (001), 8 cation planes thick, at the polar bulk's lattice, between Ti-ended TiN(111) electrodes, polarised upwards, with one added O atom in the bottom electrode", "model": "It's a periodic stack at 0 K, which starts as one domain with abrupt, coherent interfaces, though the search may move their outermost anions. One slab of the electrode joins the film's top to the next image's bottom, which shorts the capacitor. The cell's area is 79.2 Å², each plane has 6 of the film's cations, and the electrodes are strained onto it. The alloy is one ordered arrangement, with the same composition in every layer, so its gap can differ from a random alloy's. Unless a change is named, the film starts stoichiometric, with each face ending in half of a plane of O, one for each outermost cation. Polarisation is counted from the cubic fluorite's, with every O kept between its two planes of cations.", "method": "Plane-wave PAW DFT in VASP 6.6.1 at 520 eV, with 2 irreducible k-points, Gaussian smearing of 0.15 eV and no spin. For each face the learned potential PET-MAD proposed structures, from a basin-hopping search of the registry and the outermost atoms' places, at one orientation of the electrode. Where it found several low ones, they were ranked by three DFT steps each, in a film of 6 cation planes whose middle was held as in the bulk. The whole stack's atoms and its third cell vector were then relaxed in r²SCAN+rVV10, with PET-MAD proposing the steps. Every other method is a single point on that structure. In that relaxed stack PET-MAD tried 24 places for the atom. After three DFT steps its best starts had 0.00 eV and 0.10 eV over the one that was relaxed in r²SCAN+rVV10, as a neutral cell. The defect repeats every 79 Å² (1.3×10¹⁴ cm⁻²), with its nearest image 5.2 Å away. A defect can trade electrons with the electrodes, and a charged one is then a sheet of charge, which can cost more than a dilute one would. The O comes from O₂ at 0 K, with no zero-point energy or correction of the molecule's binding. Where atoms took each other's sites, the defect is given where it ended. The bands' shifts are those of the electrostatic potential at the cations. A barrier is the distance from the Fermi level to the film's band edge, extrapolated to its outermost cations along the straight line of the electrostatic potential at its middle's atoms, whose slope is the field. In a polar (001) fluorite that line is fitted with a tail from each face, which falls to 31% a plane, so its field is the one that the middle would have without the faces' distortions. r²SCAN+rVV10's edges are those of a crystal that repeats the film's middle, on a Γ-centred mesh and without spin–orbit coupling. A layer's offset is null where it lacks a fifth or more of the bulk's anions.", "known_errors": "These energies have no measured values to be checked against. Faces of nearly the same energy can have very different barriers, and the search can miss a lower one. Between HfO₂, Hf₀.₅Zr₀.₅O₂ and ZrO₂ on one electrode, beyond the usual shift between those films, 30% of the barriers differed by over 0.25 eV (14% of their mean), and the worst by 2.5 eV, which can reverse the change on switching. So such a difference may come from the face that was found, and not from the film or electrode.", "numerical_checks": "The relaxation took 17 DFT points, and left a largest force of 0.029 eV/Å. A single point with spin ended with moments of up to 0.27 µB, on Ti, and an energy 0.086 eV a cell lower.", "doubts": ["Some of these results are doubtful; see the notes after them."], "the_film's_bulk": {"lattice": "stress-free", "atoms_in_its_cell": 12, "that_cell's_r²SCAN+rVV10_edges_A": [5.245, 5.035, 5.057], "angles_deg": [90.0, 90.0, 90.0], "gaps_eV": {"r²SCAN+rVV10": 4.59, "PBEsol": 4.03, "LDA": 3.97, "RPBE": 4.14, "TASK": 5.33, "HSE06": 5.75}, "the_polar_phase's_r²SCAN+rVV10_polarisation_across_the_film_uC_per_cm2": 54.7, "its_PBEsol_optical_permittivity": 5.22}, "the_electrodes": {"crystal": "rock-salt TiN", "face": "Ti-ended TiN(111)", "r²SCAN+rVV10_bulk_a_b_c_A": [4.222, 4.222, 4.222], "principal_strains_to_fit_the_film_percent": [1.4, 1.2], "atomic_planes": 7, "atoms_in_its_first_plane": {"Ti": 10}}, "without_the_defect": {"outcome": "It stays polar, with 90% of the bulk's polarisation across its middle, though at a face it became distorted.", "r²SCAN+rVV10_barriers_at_the_bottom_and_top_eV": {"for_electrons": [0.93, 0.39], "for_holes": [3.65, 4.19]}, "r²SCAN+rVV10_upward_field_MV_per_cm": -3.1}, "r²SCAN+rVV10_surroundings": {"the_moved_or_added_atom": {"height_above_the_bottom_cation_plane_A": -3.85, "its_nearest_atoms_A": "Ti 2.12; Ti 2.19; Ti 2.19; Ti 2.24; Ti 2.24; Ti 2.25; O 2.82; O 2.90", "Bader_charge_e": -1.45, "depth_past_the_electrode's_first_plane_of_metal_A": 1.11}, "electrons_that_the_electrode's_own_atoms_gain_at_the_bottom_and_top_by_Bader": [-0.9, 0.07], "cation_planes_from_the_bottom": {"height_A": [0.0, 2.49, 5.03, 7.56, 10.09, 12.63, 15.14, 17.45], "cations'_offset_above_their_layer's_anions_A": [null, 0.25, 0.26, 0.26, 0.26, 0.26, 0.17, null], "that_offset_in_the_bulk_A": [0.29, 0.29, 0.29, 0.29, 0.29, 0.29, 0.29, 0.29], "states_at_the_Fermi_level_per_eV_and_cation": [0.2, 0.012, 0.0018, 0.00031, 0.0011, 0.015, 0.059, 0.34], "cations'_mean_Bader_charge_e": [2.27, 2.67, 2.67, 2.67, 2.67, 2.64, 2.54, 1.96], "that_offset_without_the_defect_A": [null, 0.25, 0.26, 0.26, 0.26, 0.26, 0.18, null], "the_defect's_shift_of_the_bands_against_the_Fermi_level_eV": [0.0, 0.07, 0.05, 0.04, 0.02, 0.01, 0.0, 0.01]}}, "r²SCAN+rVV10_structure": {"formula": "O97Hf24Zr24Ti40N30", "cell_A": [[5.245, 0.0, 0.0], [0.005, 15.105, 0.0], [0.851, -8.043, 29.935]], "only_these_atoms_are_printed": "those within 4.5 Å of the defect"}, "notes_on_the_results": {"doubts": ["Atoms near the defect ended up to 2.8 Å from their sites, so the energy includes their moving, and it may be spread over several sites.", "Atoms of the film over 6 Å from the defect moved by up to 0.3 Å, so the energy includes a change in the film itself."]}, "run_times": ["r²SCAN+rVV10 relaxation of the film's bulk crystal in VASP (12 atoms): 974 s on 32 vCPUs (AMD EPYC).", "r²SCAN+rVV10, PBEsol, LDA, RPBE, TASK band edges of the film's bulk crystal in VASP (12 atoms): 110 s on 32 vCPUs (AMD EPYC).", "HSE06 band edges of the film's bulk crystal in VASP (12 atoms): 2,856 s on 32 vCPUs (AMD EPYC).", "r²SCAN+rVV10 Berry phases and PBEsol optical permittivity of the film's bulk crystal in VASP (12 atoms): 1,084 s on 32 vCPUs (AMD EPYC).", "r²SCAN+rVV10 relaxation of an electrode's bulk crystal in VASP (8 atoms): 752 s on 16 vCPUs (AMD EPYC).", "r²SCAN+rVV10 relaxation and single points of a molecule in VASP (2 atoms): 313 s on 16 vCPUs (AMD EPYC).", "search for an interface's structure with the learned potential PET-MAD, 2 runs (142 atoms): 795 to 835 s each on 32 vCPUs (AMD EPYC).", "first relaxation of a capacitor with the learned potential PET-MAD, 8 runs (178 to 214 atoms): 18 to 47 s each on 8 vCPUs (AMD EPYC, Intel Xeon).", "r²SCAN+rVV10 relaxation of a capacitor in VASP, with steps from PET-MAD, 13 runs (178 to 215 atoms): 3,230 to 16,526 s each on 32 vCPUs (AMD EPYC, Intel Xeon).", "search for a defect's site with the learned potential PET-MAD (214 atoms): 117 s on 32 vCPUs (Intel Xeon).", "r²SCAN+rVV10 single point of a capacitor in VASP, with Bader charges by critic2, 2 runs (214 to 215 atoms): 1,890 to 2,504 s each on 32 vCPUs (AMD EPYC, Intel Xeon).", "PBEsol, LDA, RPBE single points of a capacitor in VASP, 2 runs (214 to 215 atoms): 2,857 to 3,794 s each on 32 vCPUs (AMD EPYC, Intel Xeon).", "PBEsol single point of a capacitor in VASP, 2 runs (214 to 215 atoms): 3,071 to 3,536 s each on 32 vCPUs (AMD EPYC).", "r²SCAN+rVV10 single point of a capacitor with spin in VASP, 2 runs (214 to 215 atoms): 4,632 to 5,934 s each on 32 vCPUs (AMD EPYC).", "TASK single point of a capacitor in VASP (214 atoms): 1,863 s on 32 vCPUs (AMD EPYC).", "r²SCAN+rVV10 band edges and Berry phase of a crystal that repeats the film's middle in VASP (12 atoms): 80 s on 32 vCPUs (AMD EPYC)."]}